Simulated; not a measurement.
{"formula": "LiBa3RhO6", "space_group": "C2/c", "property": "Bader charges", "method": {"name": "r²SCAN, with Bader's analysis of the density", "program": "our DFT code", "known_error": "In our tests on over 100 crystals, our DFT code's and VASP's mean charges of an element differed by 0.01 e in the median, and by about 0.3 e at most, in perchlorates, where our DFT code's match a calculation with all the electrons."}, "notes": ["Sites are numbered by element in the order of the structure's list, and are given only where an element's atoms differ by 0.05 e or more.", "A Bader charge is not an oxidation state: in a salt it's usually smaller, and in an alloy it also counts how the atoms share the space.", "Our own script averages the atoms' charges, and gives any maximum of the density on a bond between two like atoms of a non-metal or metalloid to those atoms.", "The remaining notes are on the crystal's structure and ground state.", "r²SCAN can choose the wrong magnetic order, or give one to a crystal that really has none."], "caution": "The crystal's structure or ground state is in some doubt; see the notes after the results.", "values": {"mean_charges_e": {"Li": 0.91, "Ba": 1.55, "Rh": 1.74, "O": -1.21}, "charges_of_unlike_sites_e": {"O1": -1.15, "O2": -1.24, "O3": -1.25}, "mean_basin_volumes_Å3": {"Li": 3.6, "Ba": 22.9, "Rh": 10.1, "O": 14.5}}, "structure": {"cell": {"a": 9.48, "b": 10.123, "c": 7.079, "beta": 93.71}, "sites": [["Li", "4e", 0, 0.7376, 0.25], ["Ba", "4e", 0, 0.3925, 0.25], ["Ba", "8f", 0.1841, 0.0714, 0.3952], ["Rh", "4c", 0.25, 0.25, 0], ["O", "8f", 0.0794, 0.1584, 0.0552], ["O", "8f", 0.1313, 0.4054, 0.9118], ["O", "8f", 0.2207, 0.1842, 0.7305]], "relaxed_in": "r²SCAN", "starting_structure": "a guess, made by putting other elements into another crystal's structure, and relaxing or resizing it with learned potentials"}, "ground_state": {"method": "r²SCAN", "program": "our DFT code", "energy_above_hull_meV_per_atom": 0, "magnetic_order": "ferromagnetic", "kind_of_order_is_decided_in_this_method": false}, "notes_on_the_results": {"notes": ["The remaining notes are on the crystal's structure and ground state.", "The crystal's relaxation began in space group R-3c with 22 atoms in the primitive cell, and didn't keep that symmetry.", "The magnetic order is undecided, since the lowest states are too close to rank with confidence.", "Without a U, the gap in r²SCAN of a compound with moments on an open d shell can be several times too narrow.", "The ground state leaves out spin–orbit coupling, which is strong on Rh, and can change or remove the moments, and with them the order and any gap."]}, "run_times": {"this_property": ["Our DFT code, r²SCAN single point with Bader charges (44 atoms, 144 k-points, spin-polarised): 3.7 min on 16 vCPUs (Intel Xeon)."]}}